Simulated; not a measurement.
{"subject": "Diffusion of W in place of Rh, with one Rh vacancy, along the Σ3 (111)[1-10] symmetric tilt boundary of RhAl (CsCl type)", "series": ["Vacancies, alone or with a guest, diffusing along the Σ3 (111)[1-10] symmetric tilt boundary of RhAl (CsCl type), in which the moving element changes", "Diffusion of W in place of Rh, with one Rh vacancy, along grain boundaries of RhAl (CsCl type), in which the boundary changes"], "method": "Plane-wave PAW r²SCAN, at a cutoff of 450 eV, with no spin–orbit coupling, zero-point energy, tunnelling or entropy. The periodic cell has 112 sites and one defect, 8.4 Å from its images. Its size is fixed, as are the atoms at its second boundary, 12.4 Å away. The perfect crystal's cell has 128 sites, and meshes that are about as dense. The perfect crystal's lowest form was also relaxed in r²SCAN in a cell of 432 sites. That changes its lowest energy by -0.20 eV in r²SCAN, and the segregation energies count from there. PBEsol and RPBE take r²SCAN's change. The perfect crystal's barriers are still the smaller cell's. A learned potential proposed the defect's forms and the hops between them, some of several atoms at once, within about 4.5 Å of the boundary. An optimiser of ours then relaxed on r²SCAN's forces the forms that might be lowest, and the forms and saddles of the lowest routes, aiming at 0.03 eV/Å, on 6 k-points and with a Gaussian smearing of 0.25 eV. Those runs had no spin. Hops in which atoms pass from site to site in a ring round the cell, or that take an antisite about half its width from the rest of the defect, were left out. Each relaxed hop was traced from end to end, in steps that move no atom by more than about 1 Å, so a short one may have no points but its ends and its top. No frequencies were calculated. Each energy is a single point on 39 k-points, with a search for lower electronic states, extrapolated from a smearing of 0.15 eV. There the program solves a few k-points and interpolates to the rest, and the search's trials take a coarser mesh. The other methods are such single points on r²SCAN's deciding structures, on 39 k-points, scaled to their own volume of RhAl: PBEsol (360 eV, lengths × 0.9977) and RPBE (360 eV, lengths × 1.0142). Lengths, charges and moments are r²SCAN's. A route is a chain of hops that carries W on without end, at least partly along the named direction, and its migration barrier is its highest point over that defect's lowest form. A guest and its vacancy or extra atom travel together, within about half the cell's width, so routes on which they part are left out. Of the host's atoms only Rh was sent from site to site, so forms and routes with antisites weren't sought, though any that turned up count. They could raise or lower the barrier. Each migration barrier counts from the lowest state in its own cell, so where the boundary binds the mover it can have a higher one than the crystal and still carry more.", "known_errors": "In random cases without a gap, a second search, twice as hard and on another potential, changed the easiest direction's value by 0.03 eV on average (2% of the mean value), and by over 0.1 eV in 4 of 32, and the other direction's by 0.02 eV on average (1% of the mean value), and by over 0.1 eV in 3 of 32. In tests, mostly of metals' grain boundaries, a new search in a cell of about twice the area changed the easiest direction's value by 0.15 eV on average (8% of the mean value), and by over 0.1 eV in 7 of 12, and the other direction's by 0.13 eV on average (6% of the mean value), and by over 0.1 eV in 3 of 11. One ordered boundary or interface at 0 K isn't a real one, which is more disordered and has many routes. ", "lab_check": "Too few measurements could be compared to pass or fail our migration barriers in conducting compounds. The mean error of r²SCAN was 1.56 eV for 3 loosely measured activation energies of guests in films of TiN (205% of their size, with all of ours too high). Such measurements disagree widely, and a film may have open gaps between its grains.", "clean_boundary": {"method": "r²SCAN", "crystal": "CsCl type", "sigma": 3, "disorientation_deg": 60.0, "energy_J_m2": 1.667, "excess_volume_A": 0.4, "work_of_separation_J_m2": 3.26, "roomiest_hole_radius_A": 2.08, "roomiest_hole_radius_in_the_bulk_A": 1.67, "repeat_in_coincidence_cells": 1, "found_by": "A search of 989 trials on interatomic potentials, ranked by the learned PET-MAD, varied the grains' slide, the boundary's number of atoms and its repeat, at the crystal's composition. r²SCAN relaxed the lowest candidates, and this is the lowest of those that ended soundly, or the simplest that ties with it."}, "doubts": ["Some of these results are doubtful; see the notes after them."], "in_the_perfect_crystal": [{"defect": "W in place of Rh, with one Rh vacancy", "searched": {"PET-MAD": {"starts": 20, "forms": 4, "paths": 13}, "r²SCAN": {"forms": 3, "paths": 2}}, "forms": [{"form": "A", "W": {"neighbours_A": {"Al": [2.58, 2.58, 2.58, 2.58, 2.59, 2.59, 2.59, 2.6], "Rh": [3.01, 3.01, 3.03, 3.03, 3.05, 3.05]}, "next_atom_beyond_those_A": 4.21, "Voronoi_volume_A3": 13.5, "from_the_nearest_Rh_site_A": 0.04, "Bader_charge_e": -2.56}, "emptiest_Rh_site_before_it_was_emptied": {"neighbours_A": {"Al": [2.58, 2.58, 2.58, 2.58, 2.58, 2.58, 2.58, 2.58], "Rh": [2.98, 2.98, 2.98, 2.98, 2.98, 2.98]}, "next_atom_beyond_those_A": 4.21, "Voronoi_volume_A3": 13.2}, "nearest_atom_to_that_site_now_A": 2.47, "W_to_that_A": 4.18, "over_the_lowest_form_eV": {"r²SCAN": 0.0}}, {"form": "B", "W": {"neighbours_A": {"Al": [2.56, 2.56, 2.56, 2.56, 2.58, 2.58, 2.58, 2.58], "Rh": [3.0, 3.02, 3.02, 3.02, 3.02]}, "next_atom_beyond_those_A": 4.21, "Voronoi_volume_A3": 13.4, "from_the_nearest_Rh_site_A": 0.02, "Bader_charge_e": -3.19}, "emptiest_Rh_site_before_it_was_emptied": {"neighbours_A": {"Al": [2.58, 2.58, 2.58, 2.58, 2.58, 2.58, 2.58, 2.58], "Rh": [2.98, 2.98, 2.98, 2.98, 2.98, 2.98]}, "next_atom_beyond_those_A": 4.21, "Voronoi_volume_A3": 13.2}, "nearest_atom_to_that_site_now_A": 2.45, "W_to_that_A": 3.0, "over_the_lowest_form_eV": {"r²SCAN": 0.48}}], "main_hops": [{"hop": 1, "between_forms": ["B", "B"], "atoms_that_move_A": [["W", 3.02]], "W_at_the_top": {"neighbours_A": {"Al": [2.42, 2.42, 2.42, 2.42]}, "next_atom_beyond_those_A": 3.31, "Voronoi_volume_A3": 17.5, "Bader_charge_e": -1.4}, "top_over_its_two_ends_eV": {"r²SCAN": [3.32, 3.32]}, "top_over_the_lowest_form_eV": {"r²SCAN": 3.8}}], "lowest_route_in_any_direction": {"hops_in_a_repeat": 5, "repeat_A": 2.98, "highest_hop": 1, "migration_barrier_eV": {"r²SCAN": 3.8, "PBEsol": 3.74, "RPBE": 3.51}}}], "at_the_boundary": [{"defect": "W in place of Rh, with one Rh vacancy", "searched": {"PET-MAD": {"starts": 47, "forms": 43, "paths": 98}, "r²SCAN": {"forms": 8, "paths": 5, "further_tops_looked_at": 6}}, "forms": [{"form": "A", "W": {"height_A": 0.05, "neighbours_A": {"Al": [2.7, 2.72, 2.72, 2.74, 2.74, 2.75, 2.75, 2.75], "Rh": [3.06, 3.06, 3.12, 3.13, 3.13, 3.15]}, "next_atom_beyond_those_A": 4.2, "Voronoi_volume_A3": 16.4, "from_the_nearest_Rh_site_A": 0.05}, "emptiest_Rh_site_before_it_was_emptied": {"height_A": 3.68, "neighbours_A": {"Al": [2.46, 2.54, 2.56, 2.56, 2.56, 2.62, 2.62, 2.62], "Rh": [2.96, 2.96, 2.96, 2.99, 2.99, 2.99]}, "next_atom_beyond_those_A": 4.18, "Voronoi_volume_A3": 13.0}, "nearest_atom_to_that_site_now_A": 2.29, "W_to_that_A": 4.36, "over_the_lowest_form_eV": {"r²SCAN": 0.0}}, {"form": "B", "W": {"height_A": 0.02, "neighbours_A": {"Al": [2.67, 2.7, 2.7, 2.7, 2.72, 2.73, 2.74, 2.74], "Rh": [3.09, 3.09, 3.11, 3.11, 3.12]}, "next_atom_beyond_those_A": 4.14, "Voronoi_volume_A3": 16.4, "from_the_nearest_Rh_site_A": 0.05}, "emptiest_Rh_site_before_it_was_emptied": {"height_A": 1.93, "neighbours_A": {"Al": [2.53, 2.53, 2.53, 2.55, 2.55, 2.55, 2.55], "Rh": [2.99, 2.99, 2.99, 3.11, 3.11, 3.11]}, "next_atom_beyond_those_A": 3.87, "Voronoi_volume_A3": 14.4}, "nearest_atom_to_that_site_now_A": 2.36, "W_to_that_A": 3.15, "over_the_lowest_form_eV": {"r²SCAN": 0.04}}, {"form": "C", "W": {"height_A": 0.03, "neighbours_A": {"Al": [2.72, 2.72, 2.72, 2.73, 2.75, 2.8, 2.8, 2.8], "Rh": [3.1, 3.1, 3.1, 3.14, 3.14, 3.14]}, "next_atom_beyond_those_A": 4.21, "Voronoi_volume_A3": 16.7, "from_the_nearest_Rh_site_A": 0.03}, "emptiest_Rh_site_before_it_was_emptied": {"height_A": 1.93, "neighbours_A": {"Al": [2.53, 2.53, 2.53, 2.55, 2.55, 2.55, 2.55], "Rh": [2.99, 2.99, 2.99, 3.11, 3.11, 3.11]}, "next_atom_beyond_those_A": 3.87, "Voronoi_volume_A3": 14.4}, "nearest_atom_to_that_site_now_A": 2.44, "W_to_that_A": 5.22, "over_the_lowest_form_eV": {"r²SCAN": 0.05}}, {"form": "D", "W": {"height_A": 1.47, "neighbours_A": {"Rh": [2.64, 2.91, 3.1, 3.16, 3.3], "Al": [2.65, 2.65, 2.66, 2.72, 2.79, 2.95, 3.14]}, "next_atom_beyond_those_A": 3.32, "Voronoi_volume_A3": 16.9, "from_the_nearest_Rh_site_A": 0.5}, "emptiest_Rh_site_before_it_was_emptied": {"height_A": 1.93, "neighbours_A": {"Al": [2.53, 2.53, 2.53, 2.55, 2.55, 2.55, 2.55], "Rh": [2.99, 2.99, 2.99, 3.11, 3.11, 3.11]}, "next_atom_beyond_those_A": 3.87, "Voronoi_volume_A3": 14.4}, "nearest_atom_to_that_site_now_A": 2.21, "W_to_that_A": 4.13, "host_atoms_well_off_their_sites": 1, "over_the_lowest_form_eV": {"r²SCAN": 2.15}}, {"form": "E", "W": {"height_A": 1.19, "neighbours_A": {"Rh": [2.51, 2.55, 2.65, 2.94, 3.11], "Al": [2.52, 2.68, 2.76, 2.92, 2.94]}, "next_atom_beyond_those_A": 3.73, "Voronoi_volume_A3": 17.8, "from_the_nearest_Rh_site_A": 2.3}, "antisites": ["W on Al, 2.5 Å from the empty site"], "atoms_between_sites": ["Al"], "element_of_the_empty_site": "Rh", "emptiest_Rh_site_before_it_was_emptied": {"height_A": 1.93, "neighbours_A": {"Al": [2.53, 2.53, 2.53, 2.55, 2.55, 2.55, 2.55], "Rh": [2.99, 2.99, 2.99, 3.11, 3.11, 3.11]}, "next_atom_beyond_those_A": 3.87, "Voronoi_volume_A3": 14.4}, "nearest_atom_to_that_site_now_A": 2.35, "W_to_that_A": 2.61, "host_atoms_well_off_their_sites": 1, "over_the_lowest_form_eV": {"r²SCAN": 2.73}}], "main_hops": [{"hop": 1, "between_forms": ["one that isn't listed", "one that isn't listed"], "atoms_that_move_A": [["Rh", 3.15]], "Rh_at_the_top": {"height_A": 0.34, "neighbours_A": {"Al": [2.43, 2.43, 2.54, 2.67, 2.67, 2.77], "W": [2.48]}, "next_atom_beyond_those_A": 3.18, "Voronoi_volume_A3": 16.8}, "top_over_the_lowest_form_eV": {"r²SCAN": 2.74}}, {"hop": 2, "between_forms": ["E", "E"], "atoms_that_move_A": [["W", 0.36]], "W_at_the_top": {"height_A": 1.2, "neighbours_A": {"Rh": [2.5, 2.54, 2.82, 2.88, 2.94], "Al": [2.51, 2.68, 2.76, 2.91, 2.94]}, "next_atom_beyond_those_A": 3.86, "Voronoi_volume_A3": 17.8}, "top_over_its_two_ends_eV": {"r²SCAN": [0.02, 0.02]}, "top_over_the_lowest_form_eV": {"r²SCAN": 2.75}}, {"hop": 3, "between_forms": ["E", "D"], "atoms_that_move_A": [["W", 2.04]], "W_at_the_top": {"height_A": 1.13, "neighbours_A": {"Al": [2.53, 2.67, 2.76, 2.83], "Rh": [2.53, 2.55, 2.59, 3.05]}, "next_atom_beyond_those_A": 3.22, "Voronoi_volume_A3": 18.1}, "top_over_its_two_ends_eV": {"r²SCAN": [0.03, 0.61]}, "top_over_the_lowest_form_eV": {"r²SCAN": 2.76}}], "lowest_route_along_[1-10]": {"hops_in_a_repeat": 9, "repeat_A": {"[1-10]": 2.11, "[11-2]": 3.65}, "highest_hop": 3, "migration_barrier_eV": {"r²SCAN": 2.76, "PBEsol": 2.66, "RPBE": 2.46}}, "lowest_route_along_[11-2]": {"hops_in_a_repeat": 9, "repeat_A": {"[1-10]": 2.11, "[11-2]": 3.65}, "highest_hop": 3, "migration_barrier_eV": {"r²SCAN": 2.76, "PBEsol": 2.66, "RPBE": 2.46}}}], "result": {"in the perfect crystal": {"migration_barrier_eV": {"r²SCAN": 3.8, "PBEsol": 3.74, "RPBE": 3.51}}, "along [1-10]": {"migration_barrier_eV": {"r²SCAN": 2.76, "PBEsol": 2.66, "RPBE": 2.46}}, "along [11-2]": {"migration_barrier_eV": {"r²SCAN": 2.76, "PBEsol": 2.66, "RPBE": 2.46}}, "segregation_energy_eV_negative_if_bound": {"r²SCAN": -0.66, "PBEsol": -0.67, "RPBE": -0.53}, "easiest_top_over_the_lowest_state_in_the_perfect_crystal_eV": {"r²SCAN": 2.1, "PBEsol": 1.99, "RPBE": 1.93}, "easiest_direction_less_the_perfect_crystal_eV": {"r²SCAN": -1.04, "PBEsol": -1.08, "RPBE": -1.05}, "agreement": "The methods agree on the sign. In r²SCAN, PBEsol and RPBE the migration barrier is lower along the boundary. They span 0.04 eV, or 4% of the largest.", "with_the_segregation_energy_counted": {"about": "That difference plus the segregation energy is the change in the activation energy of the flux that this defect carries, while it's dilute and in equilibrium with the perfect crystal. A strongly bound one soon fills its sites, and then gains less. Another defect may carry more.", "easiest_direction_less_the_perfect_crystal_eV": {"r²SCAN": -1.71, "PBEsol": -1.75, "RPBE": -1.58}, "agreement": "The methods agree on the sign. In r²SCAN, PBEsol and RPBE that flux has a lower activation energy along the boundary. They span 0.17 eV, or 10% of the largest."}, "log10_rates": {"about": "The common logarithm of (kT/h) exp(−E/kT), per second, with that migration barrier as E. The prefactor is assumed, and entropies and correlation are left out, so it may be off by a few powers of ten. It's for a defect that is already there.", "at_100_C": {"easiest direction": {"r²SCAN": -24.4, "PBEsol": -23.0, "RPBE": -20.3, "spread": 4.1}, "perfect crystal": {"r²SCAN": -38.4, "PBEsol": -37.6, "RPBE": -34.5, "spread": 3.9}}, "at_400_C": {"easiest direction": {"r²SCAN": -7.5, "PBEsol": -6.8, "RPBE": -5.3, "spread": 2.2}, "perfect crystal": {"r²SCAN": -15.3, "PBEsol": -14.9, "RPBE": -13.1, "spread": 2.2}}}}, "structures": {"of": "W in place of Rh, with one Rh vacancy, at the boundary, relaxed in r²SCAN", "cell_A": [[8.4246, 0.0, 0.0], [4.2123, 7.2959, 0.0], [0.0, 0.0, 24.8671]], "boundary_at_z_A": 12.43, "symbols": "Al Al Al Al Al Al Al Al Rh Rh Rh Rh Rh Rh Rh Rh Rh Rh Rh Rh Al Al Al Al Al Al Al Al Al Al Al Al Al Al Al Al Al Al Al Al Al Al Al Al Al Al Al Al Al Al Al Al Al Al Al Al Al Al Al Al Al Al Al Al Al Al Al Al Rh Rh Rh Rh Rh Rh Rh Rh Rh Rh Rh Rh Rh Rh Rh Rh Rh Rh Rh Rh Rh Rh Rh Rh Rh Rh Rh Rh Rh Rh Rh Rh Rh Rh Rh Rh Rh Rh Rh Rh Rh Rh W", "lowest_form_A": [[0.0, 0.0, 1.22], [0.0, 0.0, 23.64], [2.11, 3.65, 1.22], [2.11, 3.65, 23.64], [4.21, 0.0, 1.22], [4.21, 0.0, 23.64], [6.32, 3.65, 1.22], [6.32, 3.65, 23.64], [2.11, 1.22, 0.0], [4.21, 2.43, 1.93], [4.21, 2.43, 22.93], [4.21, 4.86, 0.0], [6.32, 6.08, 1.93], [6.32, 6.08, 22.93], [6.32, 1.22, 0.0], [8.43, 2.43, 1.93], [8.43, 2.43, 22.93], [8.43, 4.86, 0.0], [10.53, 6.08, 1.93], [10.53, 6.08, 22.93], [2.11, 1.22, 2.73], [4.21, 2.43, 4.49], [0.01, -0.01, 6.22], [2.11, 1.29, 8.0], [4.18, 2.44, 9.65], [-0.01, 0.0, 11.2], [0.0, -0.0, 13.64], [4.2, 2.43, 15.14], [2.1, 1.22, 16.89], [-0.0, 0.0, 18.64], [4.21, 2.43, 20.38], [2.1, 1.22, 22.15], [4.21, 4.86, 2.73], [6.32, 6.08, 4.51], [2.11, 3.64, 6.35], [4.14, 4.82, 8.0], [6.32, 6.07, 9.72], [2.11, 3.64, 11.04], [2.08, 3.66, 13.54], [6.31, 6.08, 15.13], [4.2, 4.86, 16.89], [2.1, 3.65, 18.63], [6.32, 6.08, 20.38], [4.21, 4.86, 22.15], [6.32, 1.22, 2.71], [8.43, 2.43, 4.49], [4.21, -0.01, 6.22], [6.33, 1.21, 7.94], [8.46, 2.44, 9.68], [4.24, -0.01, 11.2], [4.2, -0.01, 13.63], [8.42, 2.43, 15.12], [6.32, 1.21, 16.9], [4.21, 0.0, 18.64], [8.42, 2.43, 20.38], [6.32, 1.22, 22.15], [8.43, 4.86, 2.73], [10.53, 6.08, 4.49], [6.32, 3.65, 6.22], [8.51, 4.81, 8.01], [10.54, 6.04, 9.68], [6.34, 3.63, 11.2], [6.31, 3.66, 13.63], [10.53, 6.08, 15.12], [8.42, 4.86, 16.89], [6.32, 3.65, 18.64], [10.53, 6.08, 20.38], [8.42, 4.86, 22.15], [0.01, -0.01, 3.68], [2.11, 1.23, 5.38], [4.24, 2.42, 7.07], [0.01, -0.01, 8.75], [2.1, 1.18, 10.53], [2.1, 1.23, 14.36], [-0.01, 0.0, 16.1], [4.21, 2.43, 17.78], [2.1, 1.22, 19.5], [-0.0, 0.0, 21.18], [2.11, 3.65, 3.69], [4.2, 4.85, 5.38], [6.32, 6.07, 7.09], [4.23, 4.88, 10.53], [6.31, 6.09, 12.47], [4.2, 4.86, 14.36], [2.09, 3.65, 16.08], [6.31, 6.08, 17.78], [4.21, 4.86, 19.5], [2.1, 3.65, 21.18], [4.2, -0.01, 3.67], [6.32, 1.22, 5.31], [8.41, 2.42, 7.06], [4.21, -0.02, 8.75], [6.32, 1.21, 10.46], [8.42, 2.41, 12.42], [6.31, 1.22, 14.36], [4.21, -0.0, 16.1], [8.42, 2.43, 17.78], [6.31, 1.22, 19.5], [4.21, 0.0, 21.19], [6.32, 3.66, 3.67], [8.44, 4.85, 5.38], [10.53, 6.09, 7.06], [6.33, 3.65, 8.75], [8.42, 4.86, 10.54], [10.55, 6.1, 12.42], [8.42, 4.86, 14.35], [6.32, 3.65, 16.1], [10.53, 6.08, 17.78], [8.42, 4.86, 19.5], [6.32, 3.65, 21.19], [4.19, 2.44, 12.39]], "top_of_the_easiest_route_A": [[0.0, 0.0, 1.22], [0.0, 0.0, 23.64], [2.11, 3.65, 1.22], [2.11, 3.65, 23.64], [4.21, 0.0, 1.22], [4.21, 0.0, 23.64], [6.32, 3.65, 1.22], [6.32, 3.65, 23.64], [2.11, 1.22, 0.0], [4.21, 2.43, 1.93], [4.21, 2.43, 22.93], [4.21, 4.86, 0.0], [6.32, 6.08, 1.93], [6.32, 6.08, 22.93], [6.32, 1.22, 0.0], [8.43, 2.43, 1.93], [8.43, 2.43, 22.93], [8.43, 4.86, 0.0], [10.53, 6.08, 1.93], [10.53, 6.08, 22.93], [2.1, 1.2, 2.71], [4.18, 2.4, 4.46], [-0.04, -0.05, 6.19], [2.03, 1.13, 8.0], [4.09, 2.39, 9.64], [-1.86, 1.01, 12.38], [0.18, 0.16, 13.7], [4.27, 2.54, 15.2], [2.17, 1.27, 16.95], [0.05, 0.04, 18.68], [4.24, 2.46, 20.41], [2.12, 1.23, 22.17], [4.2, 4.85, 2.71], [6.29, 6.05, 4.46], [2.06, 3.59, 6.19], [4.16, 4.78, 8.01], [6.27, 6.03, 9.64], [2.18, 3.43, 11.15], [2.2, 3.67, 13.65], [6.39, 6.13, 15.18], [4.27, 4.94, 16.92], [2.15, 3.7, 18.68], [6.34, 6.11, 20.41], [4.22, 4.88, 22.17], [6.31, 1.21, 2.68], [8.4, 2.4, 4.47], [4.16, -0.06, 6.18], [6.28, 1.15, 7.76], [8.43, 2.25, 9.84], [4.05, -0.01, 11.13], [4.3, -0.0, 13.66], [8.53, 2.52, 15.24], [6.37, 1.28, 17.07], [4.25, 0.05, 18.68], [8.46, 2.46, 20.41], [6.33, 1.23, 22.18], [8.41, 4.85, 2.7], [10.51, 6.04, 4.46], [6.28, 3.6, 6.19], [8.36, 4.78, 7.92], [10.45, 5.93, 9.63], [6.12, 3.66, 11.12], [6.41, 3.71, 13.66], [10.61, 6.15, 15.13], [8.48, 4.93, 16.96], [6.36, 3.71, 18.68], [10.56, 6.11, 20.41], [8.43, 4.88, 22.17], [-0.02, -0.02, 3.66], [2.08, 1.17, 5.33], [4.15, 2.38, 7.04], [-0.09, -0.09, 8.77], [4.34, 2.33, 12.47], [2.23, 1.27, 14.42], [0.07, 0.06, 16.15], [4.26, 2.49, 17.84], [2.14, 1.26, 19.54], [0.02, 0.02, 21.2], [2.08, 3.62, 3.66], [4.18, 4.82, 5.33], [6.24, 6.03, 7.04], [2.01, 3.54, 8.72], [6.39, 5.99, 12.38], [4.28, 4.95, 14.29], [2.19, 3.72, 16.14], [6.37, 6.15, 17.84], [4.25, 4.9, 19.53], [2.13, 3.67, 21.2], [4.19, -0.03, 3.66], [6.28, 1.18, 5.29], [8.39, 2.36, 7.0], [4.13, -0.1, 8.67], [6.18, 1.15, 10.16], [8.53, 2.58, 12.6], [6.38, 1.36, 14.65], [4.28, 0.06, 16.16], [8.48, 2.49, 17.84], [6.36, 1.26, 19.56], [4.23, 0.02, 21.2], [6.3, 3.62, 3.66], [8.39, 4.83, 5.33], [10.5, 6.01, 7.01], [6.28, 3.59, 8.69], [8.35, 4.75, 10.48], [10.44, 5.74, 12.23], [8.49, 4.92, 14.45], [6.37, 3.75, 16.18], [10.58, 6.13, 17.83], [8.46, 4.9, 19.53], [6.34, 3.67, 21.21], [-0.04, -0.62, 11.3]]}, "notes_on_the_results": {"doubts": ["For W in place of Rh, with one Rh vacancy, at the boundary: its route along [1-10] passes a form with an atom on another element's site, and such routes weren't sought systematically.", "For W in place of Rh, with one Rh vacancy, at the boundary: its route along [11-2] passes a form with an atom on another element's site, and such routes weren't sought systematically."]}, "run_times": ["search for forms and paths on the learned potential PET-MAD (111 atoms): 958 s on 16 vCPUs (AMD EPYC).", "r²SCAN relaxations of forms, paths and saddles in the DFT code, 7 runs (111 atoms): 13 to 79 s each on one H100.", "force constants on the learned potential PET-MAD, from which DFT's optimiser starts, 4 runs (111 atoms): 24 to 73 s each on 8 vCPUs (AMD EPYC, Intel Xeon).", "search for forms and paths on the learned potential PET-MAD, 10 runs (111 to 127 atoms): 2 to 270 s each on 8 vCPUs (AMD EPYC, Intel Xeon).", "r²SCAN single point, with a search for lower electronic states, in the DFT code, 9 runs (111 to 112 atoms): 736 to 1,319 s each on 8 vCPUs (AMD EPYC 9755, Intel Xeon).", "PBEsol stresses of the perfect crystal, for its lattice, in the DFT code (2 atoms): 10 s on 16 vCPUs (AMD EPYC).", "PBEsol single point, with a search for lower electronic states, in the DFT code, 5 runs (111 to 112 atoms): 338 to 539 s each on 8 vCPUs (AMD EPYC 9755, Intel Xeon).", "RPBE stresses of the perfect crystal, for its lattice, in the DFT code (2 atoms): 8 s on 16 vCPUs (AMD EPYC).", "RPBE single point, with a search for lower electronic states, in the DFT code, 5 runs (111 to 112 atoms): 334 to 481 s each on 8 vCPUs (AMD EPYC, AMD EPYC 9755).", "r²SCAN relaxations of forms, paths and saddles in the DFT code, 5 runs (127 atoms): 295 to 760 s each on 8 vCPUs (AMD EPYC 9755).", "r²SCAN single point, with a search for lower electronic states, in the DFT code, 6 runs (127 to 432 atoms): 30 to 139 s each on one H100.", "PBEsol single point, with a search for lower electronic states, in the DFT code, 2 runs (127 atoms): 18 s each on one H100.", "RPBE single point, with a search for lower electronic states, in the DFT code, 2 runs (127 atoms): 19 to 32 s each on one H100.", "r²SCAN single point, with a search for lower electronic states, in the DFT code (128 atoms): 207 s on 16 vCPUs (AMD EPYC).", "PBEsol single point, with a search for lower electronic states, in the DFT code (128 atoms): 87 s on 16 vCPUs (AMD EPYC).", "RPBE single point, with a search for lower electronic states, in the DFT code (128 atoms): 80 s on 16 vCPUs (AMD EPYC).", "r²SCAN relaxation (127 atoms): 144 s on 8 vCPUs (AMD EPYC 9755).", "r²SCAN relaxation (431 atoms): 15 s on one H100."]}